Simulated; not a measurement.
{"material": "C2/m Nb₆C₅(110) on P2₁/c GeS₂(001)", "family": "metals on semiconductors and insulators", "design": {"substrate": "GeS2", "film": "Nb6C5", "fit": 1}, "method": "One abrupt interface between two stoichiometric slabs in vacuum, at 0 K, with the film strained to the substrate. Indices are on the axes of each space group's standard setting. Each crystal was relaxed beforehand in r²SCAN+rVV10 in VASP. The learned potential PET-MAD ranked its faces and endings, and with D3 chose the arrangement, and but for magnetic metals and some other magnets set the film's thinning and inner displacements and each slab's far face, which DFT holds as they are. r²SCAN+rVV10 in our DFT code (PAW, 480 eV, dipole correction) relaxed up to 6 Å on each side of the interface, and the same atoms of each slab alone, for up to three pairs of endings. The values are those of the pair with the highest work of separation less the cost of its two cuts, which is the potential's less what the bare slabs gain in DFT. Band edges are those of the unstrained bulk crystals in HSE06, plus any spin–orbit shift from r²SCAN in VASP, lined up by the atoms' potentials in each slab's middle, and followed to the interface along any field there.", "check_against_measurements": {"summary": "The barriers were compared with published measurements on 249 pairs, whatever face was measured and with a pair's two barriers related by its measured gap, and were 0.45 eV off for electrons and 0.53 for holes (root mean square), with the largest misses on wide gaps. Their differences between two substrates under one metal beat predicting none, though for electrons only narrowly without the gaps of over 5 eV, but those between two metals on one substrate didn't: they were 0.44 eV off against 0.38, though 70% of those measured at 0.2 eV or more had the right sign. The works were compared with those of 62 pairs, mostly from liquid drops on ceramics or glass and then raised by 28% (the median by which the solid metals' calculated surface energies exceed their liquids' measured surface tensions), and were 0.76 J/m² too high on average, most of all on nitrides, SiC and diamond, and their differences were worse than predicting none (1.04 against 0.54 J/m²). The dipole is unchecked. Where two metals' barriers were calculated to differ by 0.65 eV or more, the measured difference was typically a third of that, so a ranking of metals is the calculation's, and may not hold in real contacts. The 25 electron barriers that were calculated at 0.6 eV or less, with 1.5 eV or more for holes, were 0.5 eV too low on average. About a fifth of the library was added after this comparison: most of its magnets, ordered alloys and semimetals, every crystal of over 24 atoms, and those with Pr, Nd or a noble gas. Eleven electron barriers with those metals, seven of them Cr's, were then 0.77 eV off, or 0.43 without Cr on BN, which was 2.2 eV too low. Three more were stopped unfinished.", "properties": {"electron barrier": {"bar": "missed, with an error in a change of substrate of 0.63 eV, against a bar of 0.40 and 1.31 for predicting no change", "least_change_taken_as_resolved": "0.65 eV"}, "hole barrier": {"bar": "missed, with an error in a change of substrate of 0.80 eV, against a bar of 0.40 and 1.71 for predicting no change", "least_change_taken_as_resolved": "0.8 eV"}}, "failed": {"a barrier's change between two metals on one substrate": "an error of 0.44 eV, against a bar of 0.40 and 0.38 for predicting no change", "work of separation": "an error in a change of 1.04 J/m², against a bar of 0.45 and 0.54 for predicting no change"}}, "known_limit": "Against measurements of liquid metals on crystals with a gap, this method's works of separation did worse than predicting no change. They are those of ideal, clean faces, and can be many times the measured ones, above all on diamond, SiC and nitrides.", "warnings": ["Only those faces of GeS₂ that have small cells were tried, so it may have one of lower energy.", "Nothing tests how far the two crystals would react in time, or whether this interface could be grown. Other faces, endings or oxygen contents can give very different values."], "caution": "Some of these results are doubtful; see the notes after them.", "substrate": {"formula": "GeS2", "space_group": "P2_1/c", "lattice_lengths_A": [6.717, 16.117, 11.461], "face": "(001)", "cells_in_the_ending": 1, "outer_planes_before_relaxing": "S₅, S at 0.5 Å, Ge₄S₂ at 1.3 Å, Ge₄S₂ at 2.2 Å", "on_the_relaxed_bare_face": "each element's outermost atom lies at a depth of 0.0 Å for S and 1.3 Å for Ge", "hse06_gap_eV": 3.46, "r2scan_rvv10_gap_without_spin_orbit_coupling_eV": 2.72, "spin_orbit_coupling_included": true, "bare_ionisation_energy_eV": 7.13, "bare_electron_affinity_eV": 3.67}, "film": {"formula": "Nb6C5", "space_group": "C2/m", "lattice_lengths_A": [5.478, 9.474, 5.469], "face": "(110)", "cells_in_the_ending": 1, "outer_planes_before_relaxing": "Nb, C at 0.4 Å, Nb at 0.8 Å, C at 1.1 Å", "on_the_relaxed_bare_face": "each element's outermost atom lies at a depth of 0.0 Å for Nb and 0.3 Å for C", "note": "The lattice lengths are the unstrained crystal's, and the bare levels the strained film's.", "bare_work_function_eV": 3.43}, "fit": "4 cells of Nb₆C₅(110) on 1 of GeS₂(001), with [1-12] along [100], in 108.3 Å² and 228 atoms; the film is strained by −3.6% and −4.8% in the plane and +2.7% along its normal", "values": {"electron_barrier_eV": 1.62, "hole_barrier_eV": 1.84, "work_of_separation_J_per_m2": 1.98, "shortest_distance_across_A": 2.13, "interface_dipole_eV": -1.85}, "standard_errors": {}, "definitions": {"electron_barrier_eV": "The substrate's conduction edge less the Fermi level.", "hole_barrier_eV": "The Fermi level less the substrate's valence edge.", "work_of_separation_J_per_m2": "The energy to part the interface into two relaxed slabs, with the film still strained.", "shortest_distance_across_A": "The shortest distance between an atom of the substrate and one of the film.", "interface_dipole_eV": "How far joining raises the film's levels against the substrate's, from where a common vacuum level puts them."}, "search": ["the learned potential PET-MAD, with D3's dispersion, relaxed 96 placings of 3 pairs of endings, and has a work of separation of 2.07 J/m² for this one", "GeS₂ ends, before relaxing and in one cell of its face, in S₅, S at 0.5 Å, Ge₄S₂ at 1.3 Å, Ge₄S₂ at 2.2 Å", "Nb₆C₅ ends, before relaxing and in one cell of its face, in Nb, C at 0.4 Å, Nb at 0.8 Å, C at 1.1 Å"], "other_endings": ["in the same DFT with Nb₆C₅ ending in Nb, C at 0.3 Å, NbC at 0.9 Å, Nb at 1.4 Å, which ranks 0.43 J/m² behind: electron barrier 1.43 eV, hole barrier 2.03 eV, dipole −1.75 eV and work of separation 1.81 J/m², with a bare work function of 3.34 eV for Nb₆C₅ and Nb–S nearest across (its joined cell's furthest atom, of S, moved 1.82 Å; less sure, for a rearranged joined cell and the start of a reaction or of mixing)", "in the same DFT with Nb₆C₅ ending in C, Nb at 0.4 Å, Nb at 1.1 Å, C at 1.5 Å, which ranks 0.51 J/m² behind: electron barrier 1.48 eV, hole barrier 1.98 eV, dipole −1.55 eV and work of separation 1.73 J/m², with a bare work function of 3.60 eV for Nb₆C₅ and C–S nearest across (its joined cell's furthest atom, of S, moved 2.52 Å; less sure, for a rearranged joined cell and the start of a reaction or of mixing)"], "bonding": "shortest distance across 2.13 Å (C–Ge, the film's atom first); contacts within 1.17 times their covalent radii and 0.7 Å of both atoms' shortest: C–Ge 0.9 per nm² at 2.13 Å, Nb–S 14.8 per nm² at 2.41–2.72 Å", "structure": {"cell_A": [[6.717, 0.0, 0.0], [0.0, 16.117, 0.0], [0.0, 0.0, 50.4]], "symbols": "S S S S S S S Ge S Ge Ge Ge Ge Ge Ge S Ge S S S S S S S S S S S S S S Ge S Ge Ge Ge Ge Ge Ge S Ge S S S S S S S S S S S S S S Ge S Ge Ge Ge Ge Ge Ge S Ge S S S S S S S S S S S S S S Ge S Ge Ge Ge Ge Ge Ge S Ge S S S S S S S Nb C Nb C Nb C Nb C Nb C Nb Nb C Nb C Nb C Nb C Nb C Nb Nb C Nb C Nb C Nb C Nb C Nb Nb C Nb C Nb C Nb C Nb C Nb Nb C Nb C Nb C Nb C Nb C Nb Nb C Nb C Nb C Nb C Nb C Nb Nb C Nb C Nb C Nb C Nb C Nb Nb C Nb C Nb C Nb C Nb C Nb Nb C Nb C Nb C Nb C Nb C Nb Nb C Nb C Nb C Nb C Nb C Nb Nb C Nb C Nb C Nb C Nb C Nb Nb C Nb C Nb C Nb C Nb C Nb", "substrate_atoms": 96, "positions_from_the_learned_potential_A": [[4.19, 5.24, 7.62], [0.81, 5.28, 7.62], [2.17, 1.76, 7.77], [5.54, 8.61, 7.9], [1.5, 14.32, 7.97], [4.84, 12.15, 8.05], [4.79, 15.66, 8.89], [2.59, 16.02, 8.92], [1.43, 10.85, 8.96], [2.5, 5.55, 9.02], [5.95, 10.47, 9.03], [5.85, 4.9, 9.04], [1.46, 12.94, 9.71], [1.34, 2.41, 9.75], [4.8, 13.6, 9.72], [5.87, 2.81, 9.8], [4.72, 7.97, 9.88], [2.52, 7.59, 9.92], [2.47, 4.09, 10.69], [5.81, 6.24, 10.8], [1.76, 0.55, 10.9], [5.15, 9.83, 11.01], [6.5, 13.31, 11.12], [3.11, 13.29, 11.13], [4.13, 2.71, 13.41], [0.73, 2.72, 13.43], [2.06, 6.24, 13.5], [5.47, 15.53, 13.68], [1.42, 9.82, 13.7], [4.75, 11.99, 13.86], [4.7, 8.47, 14.59], [2.5, 8.1, 14.64], [1.36, 13.26, 14.74], [2.43, 2.44, 14.81], [5.88, 13.65, 14.82], [5.77, 3.1, 14.85], [1.38, 11.16, 15.47], [1.26, 5.59, 15.49], [4.72, 10.5, 15.5], [5.79, 5.2, 15.57], [4.64, 0.04, 15.67], [2.45, 0.41, 15.72], [2.4, 3.93, 16.45], [5.72, 1.76, 16.61], [1.68, 7.47, 16.63], [5.08, 14.3, 16.81], [6.42, 10.77, 16.88], [3.02, 10.77, 16.9], [4.04, 5.35, 19.14], [0.64, 5.34, 19.16], [1.98, 1.82, 19.23], [5.38, 8.65, 19.41], [1.33, 14.36, 19.43], [4.66, 12.19, 19.59], [4.61, 15.71, 20.32], [2.42, 16.08, 20.37], [1.27, 10.92, 20.47], [2.34, 5.62, 20.54], [5.8, 10.52, 20.55], [5.68, 4.96, 20.58], [1.29, 13.01, 21.2], [1.18, 2.46, 21.22], [4.63, 13.68, 21.23], [5.7, 2.86, 21.3], [4.56, 8.02, 21.4], [2.36, 7.65, 21.45], [2.31, 4.13, 22.18], [5.64, 6.3, 22.34], [1.59, 0.59, 22.36], [5.0, 9.88, 22.54], [6.33, 13.4, 22.61], [2.93, 13.41, 22.63], [4.1, 1.76, 24.55], [0.67, 2.97, 24.87], [2.29, 5.86, 24.9], [5.44, 15.29, 26.19], [1.6, 9.27, 25.09], [5.06, 11.74, 25.34], [4.91, 7.96, 25.89], [2.7, 7.56, 26.15], [1.57, 12.9, 26.18], [2.19, 1.45, 25.88], [6.1, 13.31, 26.65], [4.93, 3.6, 25.42], [1.63, 10.78, 26.66], [1.17, 4.55, 26.53], [4.97, 10.0, 26.66], [5.69, 5.05, 28.98], [4.49, 0.45, 28.12], [2.13, 15.32, 28.37], [3.1, 3.35, 27.42], [6.59, 1.94, 28.22], [2.02, 7.07, 28.29], [5.69, 13.03, 28.92], [6.69, 10.08, 28.17], [3.28, 10.34, 28.09], [2.31, 8.83, 42.78], [4.21, 9.38, 42.51], [6.22, 9.88, 41.97], [1.58, 10.46, 41.87], [3.55, 11.01, 41.22], [2.25, 7.6, 41.03], [4.28, 8.15, 40.66], [6.27, 8.8, 40.2], [1.62, 9.27, 39.82], [3.62, 9.93, 39.41], [5.59, 10.5, 39.02], [2.93, 11.73, 38.26], [1.56, 8.23, 37.88], [3.57, 8.89, 37.44], [5.61, 9.41, 37.1], [0.89, 9.96, 36.62], [2.93, 10.56, 36.32], [4.96, 11.17, 36.02], [3.6, 7.69, 35.54], [5.65, 8.2, 35.2], [0.94, 8.87, 34.77], [2.92, 9.39, 34.39], [3.65, 6.59, 33.6], [2.24, 11.18, 33.25], [4.25, 11.85, 32.83], [2.95, 8.28, 32.45], [4.94, 8.92, 31.99], [0.26, 9.43, 31.62], [2.29, 10.08, 31.45], [4.28, 10.64, 30.88], [3.01, 7.2, 30.62], [4.98, 7.81, 30.16], [3.55, 12.23, 29.88], [2.31, 0.77, 42.78], [4.21, 1.32, 42.51], [6.22, 1.82, 41.97], [1.58, 2.4, 41.87], [3.55, 2.95, 41.22], [2.25, 15.66, 41.03], [4.28, 0.09, 40.66], [6.27, 0.74, 40.2], [1.62, 1.21, 39.82], [3.62, 1.87, 39.41], [5.59, 2.44, 39.02], [2.93, 3.67, 38.26], [1.56, 0.17, 37.88], [3.57, 0.83, 37.44], [5.61, 1.35, 37.1], [0.89, 1.9, 36.62], [2.93, 2.51, 36.32], [4.96, 3.11, 36.02], [3.6, 15.75, 35.54], [5.65, 0.15, 35.2], [0.94, 0.82, 34.77], [2.92, 1.34, 34.39], [3.64, 14.66, 33.6], [2.24, 3.12, 33.24], [4.25, 3.79, 32.8], [2.96, 0.25, 32.47], [4.93, 0.87, 31.93], [0.26, 1.4, 31.62], [2.29, 2.03, 31.44], [4.24, 2.57, 30.76], [2.97, 15.24, 30.63], [5.0, 15.86, 30.02], [3.53, 4.15, 29.77], [5.67, 12.86, 42.78], [0.85, 13.41, 42.51], [2.86, 13.91, 41.97], [4.94, 14.49, 41.87], [0.19, 15.04, 41.22], [5.61, 11.63, 41.03], [0.92, 12.18, 40.66], [2.91, 12.83, 40.2], [4.98, 13.3, 39.82], [0.26, 13.96, 39.41], [2.23, 14.53, 39.02], [6.29, 15.76, 38.26], [4.92, 12.26, 37.88], [0.21, 12.92, 37.44], [2.25, 13.44, 37.1], [4.25, 13.99, 36.62], [6.29, 14.59, 36.32], [1.61, 15.2, 36.02], [0.25, 11.72, 35.54], [2.29, 12.23, 35.2], [4.3, 12.9, 34.77], [6.28, 13.43, 34.37], [0.26, 10.63, 33.59], [5.6, 15.22, 33.23], [0.88, 15.88, 32.85], [6.3, 12.34, 32.42], [1.58, 12.93, 31.98], [3.62, 13.51, 31.64], [5.67, 14.14, 31.32], [0.94, 14.66, 30.99], [6.38, 11.2, 30.54], [1.63, 11.76, 30.18], [0.3, 0.22, 29.82], [5.67, 4.8, 42.78], [0.85, 5.35, 42.51], [2.86, 5.85, 41.97], [4.94, 6.43, 41.87], [0.19, 6.98, 41.22], [5.61, 3.57, 41.03], [0.92, 4.12, 40.66], [2.91, 4.77, 40.2], [4.98, 5.24, 39.82], [0.26, 5.9, 39.41], [2.23, 6.47, 39.02], [6.29, 7.7, 38.26], [4.92, 4.2, 37.88], [0.21, 4.86, 37.44], [2.25, 5.38, 37.1], [4.25, 5.93, 36.62], [6.29, 6.53, 36.32], [1.61, 7.14, 36.02], [0.25, 3.66, 35.54], [2.29, 4.18, 35.2], [4.3, 4.83, 34.76], [6.28, 5.36, 34.37], [0.25, 2.58, 33.58], [5.6, 7.15, 33.24], [0.88, 7.81, 32.84], [6.29, 4.27, 32.41], [1.57, 4.87, 31.97], [3.6, 5.45, 31.58], [5.66, 6.02, 31.33], [0.94, 6.61, 30.94], [6.34, 3.14, 30.45], [1.61, 3.71, 30.2], [0.22, 8.2, 29.83]], "relaxed_positions_A": [[4.19, 5.24, 7.62], [0.81, 5.28, 7.62], [2.17, 1.76, 7.77], [5.54, 8.61, 7.9], [1.5, 14.32, 7.97], [4.84, 12.15, 8.05], [4.79, 15.66, 8.89], [2.59, 16.02, 8.92], [1.43, 10.85, 8.96], [2.5, 5.55, 9.02], [5.95, 10.47, 9.03], [5.85, 4.9, 9.04], [1.46, 12.94, 9.71], [1.34, 2.41, 9.75], [4.8, 13.6, 9.72], [5.87, 2.81, 9.8], [4.72, 7.97, 9.88], [2.52, 7.59, 9.92], [2.47, 4.09, 10.69], [5.81, 6.24, 10.8], [1.76, 0.55, 10.9], [5.15, 9.83, 11.01], [6.5, 13.31, 11.12], [3.11, 13.29, 11.13], [4.13, 2.71, 13.41], [0.73, 2.72, 13.43], [2.06, 6.24, 13.5], [5.47, 15.53, 13.68], [1.42, 9.82, 13.7], [4.75, 11.99, 13.86], [4.7, 8.47, 14.59], [2.5, 8.1, 14.64], [1.36, 13.26, 14.74], [2.43, 2.44, 14.81], [5.88, 13.65, 14.82], [5.77, 3.1, 14.85], [1.38, 11.16, 15.47], [1.26, 5.59, 15.49], [4.72, 10.5, 15.5], [5.79, 5.2, 15.57], [4.64, 0.04, 15.67], [2.45, 0.41, 15.72], [2.4, 3.93, 16.45], [5.72, 1.76, 16.61], [1.68, 7.47, 16.63], [5.08, 14.3, 16.81], [6.42, 10.77, 16.88], [3.02, 10.77, 16.9], [4.04, 5.35, 19.14], [0.64, 5.34, 19.16], [1.98, 1.82, 19.23], [5.38, 8.65, 19.41], [1.33, 14.36, 19.43], [4.66, 12.19, 19.59], [4.61, 15.71, 20.32], [2.42, 16.08, 20.37], [1.27, 10.92, 20.47], [2.34, 5.62, 20.54], [5.8, 10.52, 20.55], [5.68, 4.96, 20.58], [1.29, 13.01, 21.2], [1.18, 2.46, 21.22], [4.63, 13.68, 21.23], [5.7, 2.86, 21.3], [4.56, 8.02, 21.4], [2.36, 7.65, 21.45], [2.31, 4.13, 22.18], [5.64, 6.3, 22.34], [1.59, 0.59, 22.36], [5.0, 9.88, 22.54], [6.33, 13.4, 22.61], [2.93, 13.41, 22.63], [4.05, 1.75, 24.55], [0.63, 2.91, 24.88], [2.29, 5.9, 24.84], [5.44, 15.31, 26.16], [1.6, 9.3, 25.09], [5.0, 11.79, 25.35], [4.88, 7.98, 25.85], [2.67, 7.56, 26.14], [1.55, 12.89, 26.19], [2.24, 1.5, 26.02], [6.09, 13.34, 26.65], [4.97, 3.58, 25.38], [1.62, 10.77, 26.7], [1.08, 4.6, 26.45], [4.94, 10.02, 26.64], [5.71, 5.04, 28.97], [4.55, 0.53, 28.12], [2.1, 15.27, 28.39], [3.07, 3.47, 27.36], [6.58, 1.93, 28.21], [2.0, 7.05, 28.26], [5.69, 13.02, 28.89], [6.66, 10.08, 28.13], [3.27, 10.29, 28.13], [2.33, 8.83, 42.8], [4.23, 9.38, 42.52], [6.24, 9.88, 41.98], [1.6, 10.46, 41.88], [3.57, 11.01, 41.24], [2.27, 7.6, 41.04], [4.3, 8.15, 40.67], [6.29, 8.79, 40.22], [1.64, 9.27, 39.83], [3.64, 9.93, 39.42], [5.61, 10.5, 39.04], [2.95, 11.73, 38.28], [1.58, 8.23, 37.89], [3.59, 8.89, 37.45], [5.63, 9.4, 37.12], [0.91, 9.96, 36.63], [2.95, 10.56, 36.33], [4.99, 11.16, 36.04], [3.63, 7.69, 35.55], [5.67, 8.2, 35.22], [0.95, 8.86, 34.79], [2.92, 9.39, 34.39], [3.66, 6.6, 33.61], [2.25, 11.16, 33.26], [4.25, 11.87, 32.83], [2.95, 8.28, 32.47], [4.94, 8.91, 31.98], [0.27, 9.45, 31.62], [2.31, 10.08, 31.44], [4.28, 10.67, 30.9], [3.0, 7.19, 30.63], [4.99, 7.82, 30.16], [3.56, 12.24, 29.87], [2.33, 0.77, 42.8], [4.23, 1.32, 42.52], [6.24, 1.82, 41.98], [1.6, 2.4, 41.88], [3.57, 2.95, 41.24], [2.27, 15.66, 41.04], [4.3, 0.09, 40.67], [6.29, 0.74, 40.22], [1.64, 1.21, 39.83], [3.64, 1.87, 39.42], [5.61, 2.44, 39.04], [2.95, 3.67, 38.28], [1.58, 0.17, 37.89], [3.59, 0.83, 37.45], [5.63, 1.35, 37.12], [0.91, 1.9, 36.63], [2.95, 2.5, 36.33], [4.99, 3.11, 36.04], [3.63, 15.75, 35.55], [5.67, 0.14, 35.22], [0.95, 0.81, 34.79], [2.92, 1.33, 34.39], [3.66, 14.66, 33.61], [2.25, 3.12, 33.24], [4.25, 3.81, 32.8], [2.95, 0.24, 32.48], [4.94, 0.86, 31.93], [0.26, 1.4, 31.62], [2.3, 2.04, 31.42], [4.25, 2.56, 30.78], [2.94, 15.23, 30.66], [5.01, 15.85, 30.04], [3.54, 4.13, 29.74], [5.69, 12.86, 42.8], [0.87, 13.41, 42.52], [2.88, 13.91, 41.98], [4.96, 14.49, 41.88], [0.21, 15.04, 41.24], [5.63, 11.63, 41.04], [0.94, 12.18, 40.67], [2.93, 12.82, 40.22], [5.0, 13.29, 39.83], [0.28, 13.96, 39.42], [2.25, 14.52, 39.04], [6.31, 15.76, 38.28], [4.94, 12.26, 37.89], [0.23, 12.92, 37.45], [2.27, 13.43, 37.12], [4.27, 13.99, 36.63], [6.31, 14.59, 36.33], [1.63, 15.19, 36.04], [0.27, 11.72, 35.55], [2.31, 12.23, 35.22], [4.31, 12.89, 34.79], [6.28, 13.42, 34.38], [0.28, 10.63, 33.61], [5.61, 15.22, 33.25], [0.88, 15.91, 32.84], [6.29, 12.33, 32.45], [1.57, 12.92, 31.99], [3.61, 13.52, 31.65], [5.67, 14.13, 31.33], [0.93, 14.67, 31.03], [6.37, 11.21, 30.59], [1.62, 11.77, 30.19], [0.32, 0.2, 29.82], [5.69, 4.8, 42.8], [0.87, 5.35, 42.52], [2.88, 5.85, 41.98], [4.96, 6.43, 41.88], [0.21, 6.98, 41.24], [5.63, 3.57, 41.04], [0.94, 4.12, 40.67], [2.93, 4.76, 40.22], [5.0, 5.24, 39.83], [0.28, 5.9, 39.42], [2.25, 6.47, 39.04], [6.31, 7.7, 38.28], [4.94, 4.2, 37.89], [0.23, 4.86, 37.45], [2.27, 5.38, 37.12], [4.27, 5.93, 36.63], [6.31, 6.53, 36.33], [1.63, 7.14, 36.04], [0.27, 3.66, 35.55], [2.31, 4.17, 35.22], [4.31, 4.82, 34.77], [6.27, 5.35, 34.38], [0.27, 2.59, 33.6], [5.62, 7.16, 33.25], [0.88, 7.82, 32.82], [6.3, 4.27, 32.44], [1.58, 4.87, 31.95], [3.61, 5.44, 31.58], [5.67, 6.01, 31.31], [0.94, 6.62, 30.94], [6.34, 3.14, 30.52], [1.6, 3.7, 30.19], [0.23, 8.19, 29.83]], "largest_force_eV_per_A": 0.068}, "notes_on_the_results": {"warnings": ["The joined cell has rearranged, moving an atom of S in GeS₂ by 1.9 Å, and another search could end elsewhere.", "The crystals have begun to react or mix, and the values include that. These atoms have lost at least half of their shortest bonds to their own crystal, and are bonded to the other: 5 S of GeS₂ (from Ge to Nb)."]}, "run_times": ["structure search with the learned potential PET-MAD and D3 (228 atoms): 945 s on 16 vCPUs (AMD EPYC).", "r²SCAN+rVV10 potentials and edges of a bulk crystal in our DFT code (48 atoms): 17 s on 16 vCPUs (AMD EPYC).", "HSE06 band edges of a bulk crystal in our DFT code (48 atoms): 70 s on 60 vCPUs (Intel Xeon).", "r²SCAN+rVV10 relaxation of a slab in our DFT code, 3 runs (228 atoms): 561 to 1,563 s each on 60 vCPUs (AMD EPYC, Intel Xeon).", "r²SCAN+rVV10 single point of a slab in our DFT code, 3 runs (228 atoms): 311 to 402 s each on 60 vCPUs (AMD EPYC, Intel Xeon).", "r²SCAN+rVV10 relaxation of a slab in our DFT code, 4 runs (96 to 132 atoms): 60 to 602 s each on 16 vCPUs (AMD EPYC, Intel Xeon).", "r²SCAN+rVV10 single point of a slab in our DFT code, 4 runs (96 to 132 atoms): 127 to 261 s each on 16 vCPUs (Intel Xeon)."]}